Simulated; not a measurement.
{"formula": "Y2Au6Ga", "space_group": "P-3m1", "property": "orbital make-up of the electronic states", "method": {"name": "r²SCAN, with Löwdin's projections of the states", "program": "our DFT code", "known_error": "In our tests on 61 crystals, our DFT code and VASP agreed within 0.05 eV on a centre and 1 point on a share nine times in ten, but another choice of orbitals often changes a share by 10 to 60% of itself, and typically moves a centre by 0.1 eV, or by 0.3 for an early metal's d and 0.7 for a metal's p."}, "notes": ["Our DFT code projects the states on free atoms' orbitals, made orthogonal by Löwdin's method, and our own script averages over energy, so counts and shares are approximate.", "A shell's centre is the mean energy of the middle 80% of its filled states, over all its element's atoms, and its marks are the means around their 10% and 90% points. Its count includes its share of the bonds, so a formally empty shell has one too.", "Energies are from the Fermi level, and states are counted down to −12 eV, or −17 for Y 4d, Ga 4s and Ga 4p. A shell may have gaps between its marks, so its centre is a mean and needn't be a level. Weight in a distant band can pull a mark far out, and the centre too.", "Densities of states are of both spins, and are converged to about 5%, except beside narrow peaks and in dips. Those at the Fermi level are averaged over about 0.1 eV, so beside a steep edge they take in its tail.", "The rest of the states lies in shells that aren't named, such as most elements' outer s, or in no orbital, as between the atoms. Most metals' empty p shells aren't projected on, so their neighbours' counts and shares take in part of that weight.", "The d shell of Y is wide enough to take in part of the neighbours' states, so its weight in the filled states and at the Fermi level can be too high.", "These states are calculated without spin–orbit coupling, which would split Au 5d."], "structure": {"cell": {"a": 6.256, "c": 5.346}, "sites": [["Y", "2d", "1/3", "2/3", 0.1778], ["Au", "6i", 0.1827, 0.8173, 0.6927], ["Ga", "1a", 0, 0, 0]], "relaxed_in": "r²SCAN", "starting_structure": "a guess, made by putting other elements into a known structure and scaling its cell"}, "values": {"filled_shells": {"Y 4d": {"electrons_per_atom": 2.0, "centre_eV": -3.17, "lower_mark_eV": -6.5, "upper_mark_eV": -0.3}, "Au 5d": {"electrons_per_atom": 9.6, "centre_eV": -4.88, "lower_mark_eV": -6.3, "upper_mark_eV": -3.3}, "Ga 4s": {"electrons_per_atom": 1.3, "centre_eV": -7.16, "lower_mark_eV": -9.2, "upper_mark_eV": -1.5}, "Ga 4p": {"electrons_per_atom": 2.7, "centre_eV": -3.66, "lower_mark_eV": -6.9, "upper_mark_eV": -0.7}}, "states_at_the_fermi_level_per_eV_per_atom": 0.38, "mean_states_per_eV_per_atom_in_ranges_from_the_fermi_level": {"−1.5 to 0 eV": 0.35, "−0.3 to 0 eV": 0.35, "0 to 0.3 eV": 0.35, "0 to 1.5 eV": 0.53}, "shares_at_the_fermi_level_percent": {"Y 4d": 44, "Au 5d": 12, "Ga 4p": 11, "Ga 4s": 2, "the rest": 30}, "states_at_the_fermi_level_per_eV_per_atom_of_its_element": {"Y 4d": 0.75, "Au 5d": 0.069, "Ga 4s": 0.078, "Ga 4p": 0.39}}, "ground_state": {"method": "r²SCAN", "program": "our DFT code", "energy_above_hull_meV_per_atom": 51, "magnetic_order": "none"}, "notes_on_the_results": {"notes": ["Within 1.5 eV of the Fermi level the density of states, per eV and atom and averaged over about 0.1 eV, is highest (0.61) at +1.00 eV. Within 1.5 eV of the Fermi level it is lowest (0.31) at −1.25 eV."]}, "run_times": {"this_property": ["Our DFT code, r²SCAN single point with density of states (9 atoms, 7×7×7 k-mesh, 12×12×12 k-mesh for the density of states): 22 s on 16 vCPUs (Intel Xeon)."]}}